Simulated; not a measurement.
{"property": "how strain changes a point defect's energies", "host": "monoclinic ZrO2", "formula": "ZrO2", "defect": "vanadium on a site of Zr", "symbol": "V_Zr", "method": "Plane-wave PAW DFT, in a supercell of 144 sites with one k-point away from Γ, Gaussian smearing of 0.01 eV and no symmetry, at 0 K and without vibrations, dispersion or spin–orbit coupling. Each charge starts from its own lowest site, structure and spin, which a search of many sites, rebonded shapes and random moves had found in r²SCAN and HSE06, without strain. HSE06 relaxed the atoms to 0.005 eV/Å without strain, and to 0.01 at each strain of the series. DD-r²SCAN and r²SCAN each moved the atoms again, without strain. Each method has its own lattice and elastic constants, and its cutoff's middle is 510 eV in HSE06, 570 eV in DD-r²SCAN and 570 eV in r²SCAN. DD-r²SCAN is a dielectric-dependent global hybrid on r²SCAN, whose 20.6% of exact exchange is the inverse of r²SCAN's optical permittivity. Each relaxed cell was searched for lower electronic states, with an open shell's net spin held. A strained one starts from the unstrained structure and magnetic order, so another form may come lower under strain. Dipoles come from the stress less the perfect supercell's, averaged over the defect's own symmetry. Charged formation energies have Kumagai and Oba's correction, with r²SCAN's static permittivity and its slope in the strain. Their dipoles take the band edge's own slope, in place of the program's estimated offset.", "known_error": "Against measurements, and as a share of their mean size, HSE06 missed the volumes of 12 dopants in Si, Ge, GaAs and diamond by 20% on average, the pressure shifts of 16 levels in Si, Ge, GaAs and InP by 19%, and the traceless dipoles of 6 defects in Si and diamond by 26%, with every clear sign right. Most of those levels' shifts are largely the band's own. No other host was checked, and so no oxide or nitride.", "definitions": "Strain and stress are positive in tension. The conventional cell's a lies along x and its b in the plane of x and y, and tensors are listed as xx, yy, zz, yz, xz and xy. The elastic dipole is minus the formation energy's slope in the strain, with the atoms' chemical potentials fixed. The relaxation volume is that energy's slope in the pressure, where 1 Å³ is 6.24 meV/GPa. It's the crystal's change of volume at a fixed number of sites. An atom's listed neighbours are only its nearest, and may leave out bonds that are over about a tenth longer. A charged defect's values depend on where its electrons go, and have the Fermi level tied to the valence band's top unless they name the conduction band. Where a strain splits either edge, dipoles and slopes take its mean, while the series takes the highest valence state and the lowest conduction one. Under biaxial strain the crystal is a film on the named plane with a free face, and under uniaxial stress a bar along the named direction with free sides, both by linear elasticity. The values hold only for the printed form and its copies under the host's symmetry. Any form on an unlike site or along an unlike bond wasn't strained, though it can lie close in energy and have slopes of the other sign.", "notes": ["By the search it can also take the charge -2 and +2, at which it wasn't strained.", "All the methods share a supercell and k-point that needn't have the host's symmetry. Where an unpaired electron has nearly equal orbitals to choose from, that can pick one or turn the dipole."], "host_crystal": {"space_group": "P2_1/c", "a_b_c_Å": {"HSE06": [5.15, 5.197, 5.323], "DD-r²SCAN": [5.135, 5.199, 5.305], "r²SCAN": [5.153, 5.225, 5.33]}, "β_in_HSE06_degrees": 99.6, "volume_per_atom_Å3": {"HSE06": 11.71, "DD-r²SCAN": 11.65, "r²SCAN": 11.8}, "bulk_modulus_GPa": {"HSE06": 203, "DD-r²SCAN": 185, "r²SCAN": 176}, "elastic_constants_in_HSE06_GPa": {"C11": 344, "C12": 177, "C13": 107, "C15": 45, "C22": 393, "C23": 170, "C25": -6, "C33": 293, "C35": 1, "C44": 87, "C46": -10, "C55": 92, "C66": 130}, "band_gap_eV": {"HSE06": 5.3, "DD-r²SCAN": 6.02, "r²SCAN": 4.15}, "gap_under_pressure_meV_per_GPa": {"HSE06": -3.6, "DD-r²SCAN": 1.9, "r²SCAN": 0.8}, "dipole_to_add_per_unit_charge_for_the_conduction_band_in_HSE06_eV": [0.1, 3.7, -3.5, 0.0, -2.1, 0.0]}, "states": [{"charge": 1, "net_spin_μB": 0, "structure_in_HSE06": {"point_group_within_0.1_Å": "1", "in_words": "One V has 5 O at 1.69 to 2.04 Å and 1 O at 2.37 Å, and lies 0.22 Å from a site of Zr, which in the perfect crystal has 7 neighbours at a mean 2.15 Å. The host's other largest moves are O by 0.43 Å, O by 0.36 Å and O by 0.32 Å.", "nearest_atoms_Å": ["V 0.00 0.00 0.00", "O -0.82 -1.26 0.77", "O -1.36 1.07 -0.23", "O 0.82 1.11 1.26", "O -0.54 -0.61 -1.76", "O 1.60 -1.03 -0.74", "O 1.32 1.57 -1.19", "O 1.47 -1.30 1.99"]}, "Bader_charges_and_volumes_in_HSE06": "V +2.44 e and 6.5 Å³; the perfect host's O -1.36 e and 12.7 Å³; the perfect host's Zr +2.73 e and 9.8 Å³", "elastic_dipole_eV": {"HSE06": [-8.8, -8.6, 3.0, -3.7, 1.8, -5.4], "DD-r²SCAN": [-9.8, -9.9, 1.7, -3.7, 1.9, -5.7], "r²SCAN": [-9.3, -9.0, 1.2, -3.5, 1.5, -5.1]}, "relaxation_volume_Å3": {"HSE06": -2.8, "DD-r²SCAN": -3.4, "r²SCAN": -3.6}, "relaxation_volume_with_the_Fermi_level_at_the_conduction_band_Å3": {"HSE06": -3.4, "DD-r²SCAN": -3.0, "r²SCAN": -3.5}, "slopes_of_the_formation_energy": {"meV_per_%_of_biaxial_strain": {"(0 0 1)": {"HSE06": 210, "DD-r²SCAN": 221, "r²SCAN": 200}}, "meV_per_%_of_strain_under_uniaxial_stress": {"[1 0 0]": {"HSE06": 67, "DD-r²SCAN": 65, "r²SCAN": 64}}}}, {"charge": 0, "net_spin_μB": 1, "structure_in_HSE06": {"point_group_within_0.04_Å": "1", "in_words": "One V has 3 O at 1.75 to 1.89 Å and 3 O at 2.11 to 2.33 Å, and lies 0.25 Å from a site of Zr, which in the perfect crystal has 7 neighbours at a mean 2.15 Å. The largest moments, in μB, are 0.96 on V.", "nearest_atoms_Å": ["V 0.00 0.00 0.00", "O -0.88 1.28 0.81", "O -1.44 -1.17 -0.20", "O -0.56 0.58 -1.71", "O 1.67 1.02 -0.77", "O 0.83 -1.41 1.49", "O 1.28 -1.60 -1.10"]}, "Bader_charges_and_volumes_in_HSE06": "V +2.26 e and 7.4 Å³", "elastic_dipole_eV": {"HSE06": [-6.3, -10.1, -2.4, 2.1, 1.7, 3.7], "DD-r²SCAN": [-8.9, -11.1, -4.9, 0.8, -0.1, 2.0], "r²SCAN": [-8.5, -10.1, -5.1, 0.7, -0.5, 1.4]}, "relaxation_volume_Å3": {"HSE06": -4.2, "DD-r²SCAN": -5.7, "r²SCAN": -5.9}, "slopes_of_the_formation_energy": {"meV_per_%_of_biaxial_strain": {"(0 0 1)": {"HSE06": 149, "DD-r²SCAN": 150, "r²SCAN": 133}}, "meV_per_%_of_strain_under_uniaxial_stress": {"[1 0 0]": {"HSE06": 28, "DD-r²SCAN": 38, "r²SCAN": 36}}}}, {"charge": -1, "net_spin_μB": 2, "structure_in_HSE06": {"point_group_within_0.04_Å": "1", "in_words": "One V has 7 O at 2.01 to 2.31 Å, and lies on a site of Zr, which in the perfect crystal has 7 neighbours at a mean 2.15 Å. The largest moments, in μB, are 1.83 on V.", "nearest_atoms_Å": ["V 0.00 0.00 0.00", "O -1.67 1.10 -0.23", "O -1.18 -1.46 0.80", "O -0.75 -0.70 -1.76", "O 1.58 -1.10 -0.92", "O 0.66 1.46 1.47", "O 1.11 1.55 -1.15", "O 1.16 -1.06 1.70"]}, "Bader_charges_and_volumes_in_HSE06": "V +2.02 e and 8.4 Å³", "elastic_dipole_eV": {"HSE06": [-2.1, -7.1, -6.7, 0.3, -1.1, -0.3], "DD-r²SCAN": [-1.3, -7.7, -4.9, 0.3, -1.5, -0.3], "r²SCAN": [-1.6, -7.6, -5.1, 0.4, -1.5, -0.2]}, "relaxation_volume_Å3": {"HSE06": -3.7, "DD-r²SCAN": -2.6, "r²SCAN": -3.0}, "relaxation_volume_with_the_Fermi_level_at_the_conduction_band_Å3": {"HSE06": -3.2, "DD-r²SCAN": -2.9, "r²SCAN": -3.1}, "slopes_of_the_formation_energy": {"meV_per_%_of_biaxial_strain": {"(0 0 1)": {"HSE06": 24, "DD-r²SCAN": 36, "r²SCAN": 35}}, "meV_per_%_of_strain_under_uniaxial_stress": {"[1 0 0]": {"HSE06": -21, "DD-r²SCAN": -30, "r²SCAN": -27}}}}], "levels": [{"transition": "(+1/0)", "above_the_valence_band_eV": {"HSE06": 1.79, "DD-r²SCAN": 2.0, "r²SCAN": 1.52}, "growth_of_its_distance_from_the_valence_band_meV_per_GPa": {"HSE06": -8, "DD-r²SCAN": -15, "r²SCAN": -15}, "growth_of_its_distance_from_the_conduction_band_meV_per_GPa": {"HSE06": 5, "DD-r²SCAN": 17, "r²SCAN": 15}}, {"transition": "(0/-1)", "above_the_valence_band_eV": {"HSE06": 2.49, "DD-r²SCAN": 2.68, "r²SCAN": 2.11}, "growth_of_its_distance_from_the_valence_band_meV_per_GPa": {"HSE06": 3, "DD-r²SCAN": 20, "r²SCAN": 18}, "growth_of_its_distance_from_the_conduction_band_meV_per_GPa": {"HSE06": -6, "DD-r²SCAN": -18, "r²SCAN": -18}}], "agreement_of_the_methods": "Each of the defect's volumes and slopes has 3 methods. Of the 15 that aren't close to zero, they agree on every sign, and their range is a median 29% of the largest size. They differ on the order of the charges' volumes.", "series_in_HSE06": {"hydrostatic_pressure": {"volume_change_%": [-1.5, 0.0, 1.5], "pressure_GPa": [2.91, 0.0, -3.05], "band_gap_eV": [5.294, 5.296, 5.311], "charge_+1": {"change_in_formation_energy_meV": [-66, 0, 35], "the_same_at_the_conduction_band_meV": [-68, 0, 50], "mean_distance_from_V_to_its_3_nearest_O_Å": [1.774, 1.768, 1.764]}, "charge_0": {"change_in_formation_energy_meV": [-101, 0, 74], "mean_distance_from_V_to_its_3_nearest_O_Å": [1.876, 1.834, 1.83]}, "charge_-1": {"change_in_formation_energy_meV": [-58, 0, 78], "mean_distance_from_V_to_its_6_nearest_O_Å": [2.095, 2.104, 2.114]}, "(+1/0)_above_the_valence_band_eV": [1.75, 1.786, 1.825], "(0/-1)_above_the_valence_band_eV": [2.537, 2.494, 2.497]}, "biaxial_strain_on_(0 0 1)": {"strain_%": [-2.0, -1.0, 0.0, 1.0, 2.0], "stress_GPa": [-8.19, -4.09, 0.0, 3.97, 7.74], "volume_change_per_unit_strain": 1.05, "band_gap_eV": [5.553, 5.396, 5.296, 5.226, 5.17], "rise_of_the_valence_top_beyond_its_mean_slope_meV": [-42, -12, 0, -10, -36], "charge_+1": {"change_in_formation_energy_meV": [-539, -242, 0, 177, 291], "the_same_at_the_conduction_band_meV": [-282, -143, 0, 107, 165], "mean_distance_from_V_to_its_3_nearest_O_Å": [1.764, 1.767, 1.768, 1.768, 1.767]}, "charge_0": {"change_in_formation_energy_meV": [-334, -160, 0, 136, 222], "mean_distance_from_V_to_its_3_nearest_O_Å": [1.833, 1.833, 1.834, 1.837, 1.847]}, "charge_-1": {"change_in_formation_energy_meV": [-38, -20, 0, 25, 51], "mean_distance_from_V_to_its_6_nearest_O_Å": [2.072, 2.088, 2.104, 2.12, 2.136]}, "(+1/0)_above_the_valence_band_eV": [1.99, 1.868, 1.786, 1.744, 1.716], "(0/-1)_above_the_valence_band_eV": [2.791, 2.634, 2.494, 2.383, 2.323]}, "uniaxial_stress_along_[1 0 0]": {"strain_%": [-1.0, 0.0, 1.0], "stress_GPa": [-2.3, 0.0, 2.43], "volume_change_per_unit_strain": 0.47, "band_gap_eV": [5.296, 5.296, 5.285], "charge_+1": {"change_in_formation_energy_meV": [-67, 0, 63], "the_same_at_the_conduction_band_meV": [-67, 0, 52], "mean_distance_from_V_to_its_3_nearest_O_Å": [1.768, 1.768, 1.768]}, "charge_0": {"change_in_formation_energy_meV": [-27, 0, 28], "mean_distance_from_V_to_its_3_nearest_O_Å": [1.839, 1.834, 1.831]}, "charge_-1": {"change_in_formation_energy_meV": [24, 0, -19], "mean_distance_from_V_to_its_6_nearest_O_Å": [2.101, 2.104, 2.108]}, "(+1/0)_above_the_valence_band_eV": [1.825, 1.786, 1.751], "(0/-1)_above_the_valence_band_eV": [2.545, 2.494, 2.447]}}, "run_times": ["HSE06 relaxation and search for lower states of the perfect supercell, in the DFT code (144 atoms): 37 s on one H200.", "HSE06 relaxation and search for lower states, in the DFT code, 3 runs (144 atoms): 36 to 44 s each on one H100.", "HSE06 relaxations and searches for lower states under strain of the perfect supercell, in the DFT code, 2 runs (144 atoms): 54 to 107 s each on one H100.", "HSE06 relaxations and searches for lower states under strain of the perfect supercell, in the DFT code (144 atoms): 51 s on one H200.", "HSE06 relaxations and searches for lower states under strain, in the DFT code, 3 runs (144 atoms): 202 to 326 s each on one H100.", "DD-r²SCAN relaxation and search for lower states of the perfect supercell, in the DFT code (144 atoms): 49 s on one H200.", "DD-r²SCAN relaxation and search for lower states, in the DFT code, 3 runs (144 atoms): 45 to 77 s each on one H100.", "r²SCAN relaxation and search for lower states of the perfect supercell, in the DFT code (144 atoms): 147 s on 8 vCPUs (AMD EPYC).", "r²SCAN relaxation and search for lower states, in the DFT code, 3 runs (144 atoms): 336 to 838 s each on 8 vCPUs (AMD EPYC 9755, Intel Xeon)."]}